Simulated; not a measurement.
{"reaction": "Ru(MeCp)2 + HCOOH → Ru(HCOO)(MeCp) + MeCpH", "what": "Protolysis in the gas: the HCOO of HCOOH takes the place of MeCp on Ru, and that leaves with its H.", "abbreviations": {"MeCpH": "1-methylcyclopentadiene, C6H8", "MeCp": "methylcyclopentadienyl, C6H7", "HCOO": "formate"}, "about": "One reaction of two uncharged molecules in the gas. The first is a precursor for atomic layer or chemical vapour deposition, a fragment of one or the product of its earlier exchanges, and the other a co-reactant, etchant, by-product or radical that it may meet. Such reactions run where doses overlap, and are only analogues of those on a surface. The reaction was listed by rule, so the same pair may react faster in another way, and its molecules may never have been made. Each is taken as a monomer, though some, such as BH3 and many of Al's, dimerise. Formulas show which atoms are joined, and no multiple bonds.", "method": {"program": "PySCF 2.15.1, in Gaussian basis sets with density fitting. Elements beyond Kr have scalar-relativistic core potentials, and lighter ones no relativity.", "search": "The learned potential OrbMol-v2 searched each molecule's shapes, conformers and spins. It sought the path from random guesses with the bonds half made, and by drawing the free molecules together, and followed each saddle down on both sides. Isomers of one complex are taken to interconvert freely.", "structures": "The lowest few forms of each molecule and the lowest path's saddles were relaxed in ωB97X-D3(BJ), in def2-TZVP with def2-SVP on C and H. So were that path's intermediates, and the reactants' complex and the deepest one where the potential binds them by over 34 kJ/mol, in one whole spin. That functional also gave the harmonic vibrations (by finite differences), the dipoles, the Mayer bond orders and the Hirshfeld charges, whose free atoms are spherical, spin-restricted Hartree–Fock ones.", "energies": "Single points on those structures in def2-TZVPD, with no counterpoise correction. ωB97M-V is the main method, and each molecule has the spin that is lowest in it. Open shells are unrestricted, and so is a singlet saddle, pair's complex or molecule with a partly filled d shell, where ωB97X-D3(BJ) finds that lower. Those states were tested for stability only in that functional, from which the others start. The d⁰ molecules of Cr, Ru and Os were tested too, unless a doubt says otherwise, but are taken as open shells only where all four functionals prefer that by 8 kJ/mol or more, since exact exchange favours it. Other singlet molecules are restricted and untested. r²SCAN has no exact exchange, and usually puts barriers too low. Spin–orbit coupling is left out, but for the levels of free O, OH and halogen atoms, which are from separate first-order PBE0 runs in our DFT code.", "thermal_terms": "Ideal gases at 1 bar, of rigid rotors with unscaled harmonic vibrations, each in one conformer. The entropy of modes under about 100 cm⁻¹ is damped by Grimme's formula. All the methods share these terms.", "rates": "Transition-state theory from the free reactants over each saddle, with Eckart's tunnelling. That is in series with their meeting, as hard spheres 5 Å across, and with the products' parting, by detailed balance with such a meeting (or for a single product, with its falling apart at kT/h). They're forward rates, in the limit of high pressure, with any complex in a steady state. An error of 10 kJ/mol changes one eightfold at 300 °C. The shared entropies' error can be tenfold too, and isn't in the spread."}, "known_errors": ["Against measurements on small molecules, ωB97M-V missed three of our five marks. Its reaction enthalpies are off by 7 kJ/mol on average (8%) in 27 cases with no transition metal, which passed, and by 20 (24%) in 14 with one, which missed. Its 16 rates of abstraction are off threefold on average, which passed. Its 12 other rates are off twentyfold, and their changes between like cases by 106%, which missed. The worst are its only two of transition metals: Ti(NMe2)4 with NH3 is ten million times too slow, for no known reason, and Fe(CO)4 with H2, which changes spin, 20,000 times too fast. Its 20 activation energies are off by 7 kJ/mol (42%), which missed. In that order CCSD(T), which lacks that Ti case, is off by 6%, 16%, elevenfold, eightfold and 21%. Four more cases have no calculated rate. Nearly all the rates are of silanes and germanes, and none is of Mo, W, Ru, Rh or Ir, nor of an exchange between centres, a silylation, an addition to an oxo or a transfer of O.", "In 47 random cases with a rate, most of them small, a separate search from other random starts gave one over ten times higher in 1 (2%), by 300,000 times, and over ten times lower in 2.", "DFT refines only the potential's lowest saddle for a stage, unless that fails. "], "molecules": {"Ru(MeCp)2": {"spin": "singlet", "reacting_bonds": ["Ru–C 2.16 Å, order 0.49; summed over that group's 5 donor atoms, 2.42"], "charges_e": ["Ru +0.30"], "dipole_D": 0.61, "symmetry_number": 2}, "HCOOH": {"spin": "singlet", "reacting_bonds": ["H–O 0.97 Å, order 0.95"], "dipole_D": 1.52, "symmetry_number": 1}, "Ru(HCOO)(MeCp)": {"spin": "singlet", "reacting_bonds": ["Ru–O 2.17 Å, order 0.39; summed over that group's 2 donor atoms, 0.78"], "charges_e": ["Ru +0.37"], "dipole_D": 1.98, "symmetry_number": 1}, "MeCpH": {"spin": "singlet", "reacting_bonds": ["H–C 1.11 Å, order 0.92"], "dipole_D": 0.74, "symmetry_number": 1}}, "reaction_enthalpy_at_298_K_kJ_mol": {"ωB97M-V": 193.3, "PW6B95-D3(BJ)": 197.3, "PBE0-D3(BJ)": 200.6, "r²SCAN-D4": 184.8, "range": "15.8 kJ/mol, 8% of their mean size", "signs": "agree"}, "of_which_zero_point_kJ_mol": -6.6, "reaction_entropy_at_298_K_J_mol_K": 46.1, "ωB97M-V_reaction_free_energy_at_1_bar_kJ_mol": {"100 °C": 176.5, "200 °C": 172.3, "300 °C": 168.3, "400 °C": 164.3}, "paths": [{"whole_spin": "singlet", "tries": 184, "path": "The lowest found. A lower one may exist.", "stages": [{"saddle_between": "the reactants' complex and the products' complex, by descents on the potential, whose saddle is like this one", "imaginary_mode_cm-1": "325i", "enthalpy_over_the_free_reactants_at_298_K_kJ_mol": {"ωB97M-V": 177.2, "PW6B95-D3(BJ)": 170.8, "PBE0-D3(BJ)": 170.8, "r²SCAN-D4": 152.7, "range": "24.5 kJ/mol, 15% of their mean size", "signs": "agree"}, "of_which_zero_point_kJ_mol": -3.8, "entropy_at_298_K_J_mol_K": -151.4, "parting": ["Ru–C 2.19 Å, order 0.48; summed over that group's 5 donor atoms, 2.07", "H–O 1.83 Å, order 0.08"], "forming": ["Ru–O 2.95 Å, order 0.11; summed over that group's 2 donor atoms, 0.15", "H–C 1.14 Å, order 0.80"], "charge_on_the_first_reactants_atoms_e": 0.55, "structure_Å": "Ru 0.00 0.00 0.00; C -3.05 0.79 -0.89; H -3.28 -0.25 -1.17; H -3.37 0.96 0.15; H -3.64 1.46 -1.55; C -1.59 1.08 -1.03; C -0.84 1.99 -0.25; H -1.23 2.53 0.62; C 0.54 1.98 -0.70; H 1.34 2.55 -0.24; C 0.64 1.07 -1.77; H 1.54 0.82 -2.33; C -0.66 0.47 -1.95; H -0.92 -0.28 -2.70; C -2.08 -1.35 2.18; H -2.12 -2.10 3.00; H -2.96 -1.50 1.54; H -2.12 -0.34 2.62; C -0.82 -1.52 1.40; C -0.68 -2.09 0.13; H -1.50 -2.46 -0.49; C 0.71 -2.05 -0.26; H 1.11 -2.40 -1.22; C 1.45 -1.46 0.77; H 2.52 -1.29 0.77; C 0.55 -1.21 1.96; H 0.82 -1.72 2.90; O -1.48 1.78 2.79; C -0.29 2.09 2.97; H -0.07 2.76 3.84; O 0.71 1.72 2.29; H 0.61 -0.10 2.21"}], "lowest_complexes_found": [{"what": "the reactants' complex", "enthalpy_over_the_free_reactants_at_298_K_kJ_mol": {"ωB97M-V": -31.4, "PW6B95-D3(BJ)": -29.8, "PBE0-D3(BJ)": -31.2, "r²SCAN-D4": -32.3, "range": "2.5 kJ/mol, 8% of their mean size", "signs": "agree"}, "entropy_at_298_K_J_mol_K": -152.9, "parting": ["Ru–C 2.16 Å, order 0.49; summed over that group's 5 donor atoms, 2.44", "H–O 0.99 Å, order 0.88"], "forming": ["Ru–O 3.55 Å, order 0.00", "H–C 2.55 Å, order 0.00"], "charge_on_the_first_reactants_atoms_e": 0.06}]}], "rates": {"°C": [100, 200, 300, 400], "log10_rate_constant_cm3_per_molecule_and_s": {"ωB97M-V": [-39.2, -33.9, -30.3, -27.9], "PW6B95-D3(BJ)": [-38.3, -33.1, -29.8, -27.4], "PBE0-D3(BJ)": [-38.3, -33.1, -29.8, -27.4], "r²SCAN-D4": [-35.8, -31.1, -28.1, -25.9], "range": [3.4, 2.8, 2.2, 2.0]}, "ωB97M-V_log10_chance_per_collision": [-29.8, -24.5, -21.0, -18.5], "ωB97M-V_limited_at_300_°C_by": "a saddle", "ωB97M-V_tunnelling_factor_at_the_highest_saddle": [1.0, 1.0, 1.0, 1.0]}, "run_times": ["search over shapes, conformers and spins, with the learned potential OrbMol-v2 (27 atoms): 186 s on 16 vCPUs (AMD EPYC).", "ωB97X-D3(BJ) relaxations and vibrations, and single points in four functionals, in PySCF, 2 runs (18 to 27 atoms): 3,806 to 5,240 s each on 8 vCPUs (AMD EPYC, Intel Xeon).", "search over shapes, conformers and spins, with the learned potential OrbMol-v2, 3 runs (5 to 18 atoms): 21 to 93 s each on 4 vCPUs (AMD EPYC).", "ωB97X-D3(BJ) relaxations and vibrations, and single points in four functionals, in PySCF, 2 runs (5 to 14 atoms): 63 to 354 s each on 4 vCPUs (AMD EPYC).", "search for a reaction's path, with the learned potential OrbMol-v2, 2 runs (32 atoms): 3,102 to 3,218 s each on 16 vCPUs (AMD EPYC).", "ωB97X-D3(BJ) saddle search and vibrations, and single points in four functionals, in PySCF (32 atoms): 5,007 s on 16 vCPUs (AMD EPYC).", "ωB97X-D3(BJ) relaxation of a complex, its vibrations, and single points in four functionals, in PySCF (32 atoms): 5,225 s on 16 vCPUs (AMD EPYC)."]}